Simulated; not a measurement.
{"property": "nucleation of a metal on a surface: a small cluster, flat against heaped", "metal": "Cu", "atoms": 3, "substrate": "fluorinated α-Al₂O₃(0001), with 15.3 bridging F per nm²", "series": ["Cu clusters on fluorinated α-Al₂O₃(0001), with 15.3 bridging F per nm², by the number of atoms", "Clusters of 3 atoms on fluorinated α-Al₂O₃(0001), with 15.3 bridging F per nm², by the metal", "Clusters of 3 Cu atoms, by the substrate"], "slab": "The slab was cut from the bulk crystal, with 4 Al–O₃–Al layers, of which the lowest is held. Each outer Al and its three O were replaced by three F. Its back has the same ending, which is held too. Its cell has 126 atoms.", "method": "Plane-wave PAW DFT, with a dipole correction, a 2×2 k-mesh and 0.03 eV of Gaussian smearing, from which the energies are extrapolated to none. r²SCAN+rVV10 (cutoff 570 eV) chose the structures. PBEsol (510 eV) and rev-vdW-DF2 (510 eV) relaxed those again wherever they give a value, with no wider search. All are on r²SCAN+rVV10's lattice. In the DFT code each final energy had a search for lower electronic states with collinear spins, which doesn't try every magnetic order. There is no spin–orbit, zero-point or thermal term, and no vibrations were calculated. The free atom is in each method's lowest state, which needn't be the real atom's.", "search": "The learned potentials PET-MAD-S v1.6.0 and PET-OMat-S v1.0.0 (with D3) and a third one relaxed 402 random, grown and altered starts, and any that split or came within 4.3 Å of its periodic image was dropped. r²SCAN+rVV10 at 450 eV on a 1×1 k-mesh shifted off Γ began to relax 16 of their low structures, and went on with 8, of which 4 had the full settings. A potential also chose some of the relaxations' steps, but every structure here ends on DFT's own forces (at most 0.06 eV/Å, or 0.08 in the other relaxed methods).", "definitions": "A cluster is heaped if an atom sits on top of others, or stands over 1.2 Å above one and clearly further from the slab, so an upright one counts. Any other is called flat, and can be tilted, puckered or even three-dimensional. Either may be a saddle. One under which a bond of the slab has parted counts apart, as reacted. Reactions, alloying and defects weren't searched for. But for their difference, the energies are of the lower of flat and heaped, and a positive binding is a gain.", "known_errors": "This method missed our own marks against measurements. In r²SCAN+rVV10, dimers' binding on metals had a median error of 47% (0.09 eV; always guessing the measured median gives 34%), too strong in 6 of 14, with the right sign in 10 of 11 changes over 0.1 eV. Lone atoms' binding, nearly all on metals, had a median error of 26% (0.53 eV; always guessing the measured median gives 15%), too strong in 21 of 26, with the right sign in 48 of 62 changes over 0.1 eV. Whether the flat cluster of six is the lower gave the observed wetting in 50 of 59 pairs, and wrongly said 'wets' in 9 and 'does not wet' in 0, while guessing that metals alone are wetted gets 50. No nitride, silica or passivated face was among these. A search of twice the effort from another seed, on 25 random pairs of this sort, ended over 0.1 eV lower for 8 of 129 structures and as much higher for 1 (by at most 1.2 eV, or 11% of that one's binding against free atoms). It found 6 forms that the first hadn't, and missed 3. With a denser mesh (and a metal one layer thicker) or a wider sheet, the binding per atom of 12 clusters of four against free atoms moved by at most 0.09 eV (2%). Heaped less flat moved by at most 0.11 eV (10% of its mean size), but for one case whose new search missed the lowest heap, by 2.0 eV.", "energies_eV": {"heaped less flat, for the whole cluster (positive if flat is lower)": {"r²SCAN+rVV10": -0.2, "PBEsol": -0.17, "rev-vdW-DF2": -0.1}, "binding per atom, against lone adatoms": {"r²SCAN+rVV10": 1.36, "PBEsol": 1.44, "rev-vdW-DF2": 1.2}, "binding of the last atom, against a lone adatom": {"r²SCAN+rVV10": 1.72, "PBEsol": 1.76, "rev-vdW-DF2": 1.37}, "energy per atom over the bulk metal": {"r²SCAN+rVV10": 2.63, "PBEsol": 2.62, "rev-vdW-DF2": 2.29}, "binding per atom, against free atoms": {"r²SCAN+rVV10": 1.5, "PBEsol": 1.46, "rev-vdW-DF2": 1.3}}, "agreement_on_the_sign": {"heaped less flat, for the whole cluster (positive if flat is lower)": "all 3 methods agree", "binding per atom, against lone adatoms": "all 3 methods agree"}, "structures_in_r²SCAN+rVV10": {"surface_cell_ang": [[12.58, 0.0], [-6.29, 10.89]], "flat": {"shape": "planar", "raised_atoms": 0, "distances_between_neighbours_ang": [2.23, 2.26, 2.41], "each_atom's_nearest_in_the_slab_ang": ["F 3.28", "F 2.72", "F 3.15"], "heights_over_the_clean_slab's_highest_atom_but_H_ang": [3.02, 2.71, 3.07], "largest_move_of_a_slab_atom_but_H_ang": 0.02, "bader_charge_e": 0.08, "atoms'_Hirshfeld_moments_muB": [-0.4, -0.1, -0.4], "moment_of_the_cell_muB": -1.0, "highest_filled_and_lowest_empty_level_on_the_mesh_from_the_vacuum_eV": [-4.0, -3.42], "binding_within_the_cluster_lifted_off_and_frozen_eV": 3.98, "binding_of_that_frozen_cluster_to_the_slab_eV": 0.33, "distance_to_its_periodic_image_ang": 10.4, "atoms_from_its_middle_ang": ["Cu -1.36 0.11 0.09", "Cu 0.49 -1.14 -0.22", "Cu 0.87 1.03 0.14"], "nearest_slab_atoms_ang": ["F 0.57 -1.01 -2.94", "F 1.13 1.64 -2.94", "F -1.37 1.40 -2.93"]}, "heaped": {"shape": "planar", "raised_atoms": 2, "distances_between_neighbours_ang": [2.25, 2.25, 2.37], "each_atom's_nearest_in_the_slab_ang": ["F 3.92", "F 2.14", "F 3.72"], "heights_over_the_clean_slab's_highest_atom_but_H_ang": [3.74, 1.94, 3.62], "largest_move_of_a_slab_atom_but_H_ang": 0.03, "bader_charge_e": 0.04, "atoms'_Hirshfeld_moments_muB": [-0.4, -0.1, -0.4], "moment_of_the_cell_muB": -1.0, "highest_filled_and_lowest_empty_level_on_the_mesh_from_the_vacuum_eV": [-3.9, -2.86], "binding_within_the_cluster_lifted_off_and_frozen_eV": 3.98, "binding_of_that_frozen_cluster_to_the_slab_eV": 0.54, "distance_to_its_periodic_image_ang": 10.2, "atoms_from_its_middle_ang": ["Cu 0.85 -0.82 0.64", "Cu -0.41 -0.34 -1.16", "Cu -0.44 1.16 0.52"], "nearest_slab_atoms_ang": ["F -1.05 -1.05 -3.08", "F 0.04 1.83 -3.11", "F 1.97 -0.55 -3.11", "F -2.51 0.99 -3.11"]}}, "lone_adatom": {"binding_against_the_free_atom_eV": {"r²SCAN+rVV10": 0.14, "PBEsol": 0.02, "rev-vdW-DF2": 0.1}, "in_r²SCAN+rVV10": {"each_atom's_nearest_in_the_slab_ang": ["F 3.04, F 3.04, F 3.05"], "heights_over_the_clean_slab's_highest_atom_but_H_ang": [2.47], "largest_move_of_a_slab_atom_but_H_ang": 0.0, "bader_charge_e": 0.05, "atoms'_Hirshfeld_moments_muB": [0.9], "moment_of_the_cell_muB": 1.0, "highest_filled_and_lowest_empty_level_on_the_mesh_from_the_vacuum_eV": [-4.87, -3.47]}}, "free_atom's_unpaired_electrons": {"r²SCAN+rVV10": 1.0, "PBEsol": 1.0, "rev-vdW-DF2": 1.0, "HSE06+D3(BJ)": 1.0}, "bulk_metal_cohesive_energy_eV": {"r²SCAN+rVV10": 4.14, "PBEsol": 4.08, "rev-vdW-DF2": 3.6}, "clean_slab_in_r²SCAN+rVV10": {"band_edges_from_the_vacuum_on_a_3x3_mesh_through_Gamma_eV": [-9.32, -1.61]}, "other_runs": "Those of the lone adatom, the clean slab and the other references are in this pair's record of two atoms, and each smaller cluster's in its own.", "run_times": ["relaxations with a learned potential, and not DFT, 4 runs (129 atoms): 2 to 32 s each on one shared H100.", "search for a cluster's structures on the learned potential PET-MAD-S v1.6.0 (129 atoms): 756 s on 8 vCPUs (AMD EPYC).", "search for a cluster's structures on the learned potential PET-OMat-S v1.0.0 (129 atoms): 939 s on 8 vCPUs (AMD EPYC).", "r²SCAN+rVV10 points of a first look at a cluster, in the DFT code, 10 runs (129 atoms): 175 to 253 s each on 8 vCPUs (AMD EPYC 9755, Intel Xeon).", "r²SCAN+rVV10 points of a first look at a cluster (first steps chosen on PET-MAD-S v1.6.0, corrected to them), in the DFT code, 2 runs (129 atoms): 190 to 242 s each on 8 vCPUs (AMD EPYC 9755).", "r²SCAN+rVV10 points of a first look at a cluster (first steps chosen on PET-OMat-S v1.0.0, corrected to them), in the DFT code, 4 runs (129 atoms): 198 to 217 s each on 8 vCPUs (AMD EPYC 9755).", "r²SCAN+rVV10 points that relax a cluster, in the DFT code, 8 runs (129 atoms): 117 to 355 s each on 8 vCPUs (AMD EPYC, AMD EPYC 9755, Intel Xeon).", "r²SCAN+rVV10 points that relax a cluster, with the search for lower states, in the DFT code, 5 runs (129 atoms): 596 to 2,231 s each on 16 vCPUs (AMD EPYC 9755, Intel Xeon, Intel Xeon 6975P-C).", "PBEsol points that relax a cluster, with the search for lower states, in the DFT code, 2 runs (129 atoms): 271 to 284 s each on 16 vCPUs (Intel Xeon, Intel Xeon 6975P-C).", "rev-vdW-DF2 points that relax a cluster, with the search for lower states, in the DFT code, 2 runs (129 atoms): 247 to 419 s each on 16 vCPUs (AMD EPYC, Intel Xeon).", "r²SCAN+rVV10 single points of a cluster lifted off its slab, with the search for lower states, in the DFT code, 2 runs (3 atoms): 103 to 163 s each on 8 vCPUs (AMD EPYC 9755)."]}